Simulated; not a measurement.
{"formula": "Eu4BiI5", "space_group": "C2/m", "property": "effective masses", "method": {"name": "r²SCAN+rVV10 without spin–orbit coupling or phonons, as the bare bands' conductivity masses, averaged over each edge's carriers at 300 K", "program": "The DFT code and BoltzTraP2 26.3.1", "known_error": "We have no test on magnets or on bands as narrow as its holes', whose masses depend strongly on the functional, and whose real carriers often hop as small polarons."}, "notes": ["A carrier's mass is the harmonic mean over directions.", "The distance to the next band is the least at one k-point, among the states within 0.1 eV of the edge.", "Spin–orbit coupling on its heavy atoms can change the masses markedly.", "The moments are held in their order, which a real crystal may have lost at 300 K. Another order, even of nearly the same energy, can halve or double a heavy mass.", "Values are capped at 50 mₑ. A heavier mass is only rough, and the interpolation's noise can make it far too light.", "r²SCAN+rVV10 puts europium's filled 4f states too high, so the holes here may be theirs where a real crystal's aren't.", "The remaining notes are on the crystal's structure and ground state.", "r²SCAN can make the volume of a compound of divalent Eu 5% too small.", "r²SCAN puts europium's filled 4f states too high, so the real gap may be much wider than r²SCAN's.", "The ground state's band edges weren't searched for again with spin–orbit coupling, so its gap with that may be too wide. The ground state's two gaps alone don't show whether spin–orbit coupling has inverted the bands.", "With spin–orbit coupling a gap in r²SCAN+rVV10 is usually too narrow, unless the bands are inverted, so it needn't be nearer the real one than the gap without.", "r²SCAN+rVV10 can choose the wrong magnetic order, or give one to a crystal that really has none."], "caution": "Some of these results are doubtful; see the notes after them.", "structure": {"cell": {"a": 20.224, "b": 4.671, "c": 9.156, "beta": 105.29}, "sites": [["Eu", "4i", 0.165, 0, 0.1003], ["Eu", "4i", 0.4954, 0, 0.7534], ["Bi", "2a", 0, 0, 0], ["I", "2c", 0, 0, 0.5], ["I", "4i", 0.3329, 0, 0.1576], ["I", "4i", 0.3282, 0, 0.6518]], "relaxed_in": "r²SCAN+rVV10", "starting_structure": "a guess, made by putting other elements into another crystal's structure, and relaxing or resizing it with learned potentials"}, "values": {"electron_mass_mₑ": 0.37, "electron_masses_by_direction_mₑ": {"along b": 0.2, "along c": 0.33, "normal to the bc plane": 3.6}, "electron_density_of_states_mass_mₑ": 0.57, "effective_density_of_conduction_states_at_300_K_per_cm3": 1.1e+19, "distance_to_the_next_conduction_band_of_its_spin_eV": 0.46, "hole_mass_mₑ": 3.3, "hole_masses_by_direction_mₑ": {"along b": 1.2, "at 5° from c": 23, "at 5° from the normal to the bc plane": "over 50"}, "hole_density_of_states_mass_mₑ": 3.9, "effective_density_of_valence_states_at_300_K_per_cm3": 1.9e+20, "distance_to_the_next_valence_band_of_its_spin_eV": 0.0}, "ground_state": {"method": "r²SCAN+rVV10", "program": "dft", "energy_above_hull_meV_per_atom": 8, "magnetic_order": "antiferromagnetic"}, "notes_on_the_results": {"notes": ["Holes: 1.18 mₑ along b, 22.7 at 5° from c and 150 at 5° from the normal to the bc plane, with a harmonic mean of 3.34. Their density-of-states mass, with all bands and valleys, is 3.86 mₑ. At the edge's own wavevector, the next band of its spin lies 0.05 eV lower. Among the states within 0.1 eV of the edge, that vertical distance falls to zero.", "The gap of these bands, 0.36 eV, is well under HSE06's, 1.49, so a light band's mass is probably too light.", "The magnetic cell is twice as large as the crystal's primitive cell. That folds the bands, so the next band can be the same one, brought from another wavevector."]}, "run_times": {"this_property": ["r²SCAN+rVV10 single point with band energies, 6 runs (20 atoms, 135 k-points, spin-polarised): from 97 s (bands at 25 k-points) to 11 min (bands at 256 k-points) on 16 vCPUs, summing to 26 min.", "BoltzTraP2, band interpolation and Boltzmann transport (20 atoms, 62 bands, 460 irreducible k-points): 41 s on 4 vCPUs (Intel Xeon).", "Together these used 6.9 vCPU-hours."]}}